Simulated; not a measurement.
{"series": "Adsorption of O2 on monoclinic ZrO₂(-111)", "what_changes": "how the surface is ended", "about": "These values are gathered from the members' own records, and the series may have further members that aren't given here. A pair of members is compared in the methods that have both. The methods disagree on it if two put it in opposite orders, each by more than any stated margin, and it's otherwise too close to tell if one is within that margin. Signs are counted likewise. A percentage is null where the mean size is within the margin. Agreement between methods doesn't show that they're right.", "quantities": [{"quantity": "adsorption energy, in eV", "methods_and_checks": ["Plane-wave PAW DFT, with one adsorbate in a periodic slab's cell. A learned potential proposed the poses, r²SCAN+rVV10 relaxed the best, and the other functionals took its lowest structure, which they relaxed again on metals and left as it was elsewhere, so another form may be lower in them. Each value is for the lowest structure found in which the adsorbate stays whole, counted from the clean slab and the free adsorbate, and is negative for binding. A member that reacted in every start, or in effect in its lowest structure, is missing. Reactions weren't searched for and no barrier was calculated, so a member with no remark on a lower product may be only metastable too. Members can also differ in their cell, as each one's coverage shows, and unlike surfaces in their slab's thickness and in how fully they're ended."], "members": [{"member": "bare monoclinic ZrO₂(-111)", "note": "0.8 per nm²; O bonded to the surface's Zr at 2.63 Å; its class is unchecked against measurements", "r²SCAN+rVV10": -0.28, "rev-vdW-DF2": -0.2, "RPBE-D3": -0.09, "HSE06-D3": -0.19, "ωB97M-V": -0.25}, {"member": "fluorinated monoclinic ZrO₂(-111), with 18.0 F per nm²", "note": "0.8 per nm²; no bond to the surface; counted from a metastable form of the clean slab; its class is unchecked against measurements", "r²SCAN+rVV10": -0.19, "rev-vdW-DF2": -0.11, "RPBE-D3": -0.04, "HSE06-D3": -0.12, "ωB97M-V": -0.17}, {"member": "hydroxylated monoclinic ZrO₂(-111), with 4.5 bridging OH per nm²", "note": "0.8 per nm²; O bonded to the surface's Zr at 2.71 Å; its class is unchecked against measurements", "r²SCAN+rVV10": -0.26, "rev-vdW-DF2": -0.19, "RPBE-D3": -0.1, "HSE06-D3": -0.17, "ωB97M-V": -0.22}, {"member": "hydroxylated monoclinic ZrO₂(-111), with 2.3 terminal OH, 2.3 bridging OH and 2.3 H₂O per nm²", "note": "0.8 per nm²; O partly bonded to the surface's Zr at 2.83 Å; its class is unchecked against measurements", "r²SCAN+rVV10": -0.23, "rev-vdW-DF2": -0.16, "RPBE-D3": -0.1, "HSE06-D3": -0.17, "ωB97M-V": -0.21}], "agreement": {"margin": 0.05, "all methods": {"on_each_member's_sign": {"agree": 3, "disagree": 0, "too_close_to_tell": 1}, "on_each_pair's_order": {"agree": 0, "disagree": 0, "too_close_to_tell": 6}}, "rev-vdW-DF2 against r²SCAN+rVV10": {"on_each_member's_sign": {"agree": 4, "disagree": 0}, "on_each_pair's_order": {"agree": 2, "disagree": 0, "too_close_to_tell": 4}, "mean_difference": 0.075, "mean_absolute_difference_as_percent_of_the_mean_size": 31.2, "mean_absolute_difference_in_changes_between_members_as_percent_of_their_mean_size": 13.3}, "RPBE-D3 against r²SCAN+rVV10": {"on_each_member's_sign": {"agree": 3, "disagree": 0, "too_close_to_tell": 1}, "on_each_pair's_order": {"agree": 1, "disagree": 0, "too_close_to_tell": 5}, "mean_difference": 0.158, "mean_absolute_difference_as_percent_of_the_mean_size": 65.6, "mean_absolute_difference_in_changes_between_members_as_percent_of_their_mean_size": 63.3}, "HSE06-D3 against r²SCAN+rVV10": {"on_each_member's_sign": {"agree": 4, "disagree": 0}, "on_each_pair's_order": {"agree": 1, "disagree": 0, "too_close_to_tell": 5}, "mean_difference": 0.0775, "mean_absolute_difference_as_percent_of_the_mean_size": 32.3, "mean_absolute_difference_in_changes_between_members_as_percent_of_their_mean_size": 36.7}, "ωB97M-V against r²SCAN+rVV10": {"on_each_member's_sign": {"agree": 4, "disagree": 0}, "on_each_pair's_order": {"agree": 1, "disagree": 0, "too_close_to_tell": 5}, "mean_difference": 0.0275, "mean_absolute_difference_as_percent_of_the_mean_size": 11.5, "mean_absolute_difference_in_changes_between_members_as_percent_of_their_mean_size": 23.3}}}]}